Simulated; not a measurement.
{"material": "Fm-3m HfN(100) on I-42d CuBS₂(101)", "family": "metals on semiconductors and insulators", "design": {"substrate": "CuBS2", "film": "HfN", "fit": 1}, "method": "One abrupt interface between two stoichiometric slabs in vacuum, at 0 K, with the film strained to the substrate. Indices are on the axes of each space group's standard setting. Each crystal was relaxed beforehand in r²SCAN+rVV10 in VASP. The learned potential PET-MAD ranked its faces and endings, and with D3 chose the arrangement, and but for magnetic metals and some other magnets set the film's thinning and inner displacements and each slab's far face, which DFT holds as they are. r²SCAN+rVV10 in our DFT code (PAW, 480 eV, dipole correction) relaxed up to 6 Å on each side of the interface, and the same atoms of each slab alone, for up to three pairs of endings. The values are those of the pair with the highest work of separation less the cost of its two cuts, which is the potential's less what the bare slabs gain in DFT. Band edges are those of the unstrained bulk crystals in HSE06, plus any spin–orbit shift from r²SCAN in VASP, lined up by the atoms' potentials in each slab's middle, and followed to the interface along any field there.", "check_against_measurements": {"summary": "The barriers were compared with published measurements on 249 pairs, whatever face was measured and with a pair's two barriers related by its measured gap, and were 0.45 eV off for electrons and 0.53 for holes (root mean square), with the largest misses on wide gaps. Their differences between two substrates under one metal beat predicting none, though for electrons only narrowly without the gaps of over 5 eV, but those between two metals on one substrate didn't: they were 0.44 eV off against 0.38, though 70% of those measured at 0.2 eV or more had the right sign. The works were compared with those of 62 pairs, mostly from liquid drops on ceramics or glass and then raised by 28% (the median by which the solid metals' calculated surface energies exceed their liquids' measured surface tensions), and were 0.76 J/m² too high on average, most of all on nitrides, SiC and diamond, and their differences were worse than predicting none (1.04 against 0.54 J/m²). The dipole is unchecked. Where two metals' barriers were calculated to differ by 0.65 eV or more, the measured difference was typically a third of that, so a ranking of metals is the calculation's, and may not hold in real contacts. The 25 electron barriers that were calculated at 0.6 eV or less, with 1.5 eV or more for holes, were 0.5 eV too low on average. About a fifth of the library was added after this comparison: most of its magnets, ordered alloys and semimetals, every crystal of over 24 atoms, and those with Pr, Nd or a noble gas. Eleven electron barriers with those metals, seven of them Cr's, were then 0.77 eV off, or 0.43 without Cr on BN, which was 2.2 eV too low. Three more were stopped unfinished.", "properties": {"electron barrier": {"bar": "missed, with an error in a change of substrate of 0.63 eV, against a bar of 0.40 and 1.31 for predicting no change", "least_change_taken_as_resolved": "0.65 eV"}, "hole barrier": {"bar": "missed, with an error in a change of substrate of 0.80 eV, against a bar of 0.40 and 1.71 for predicting no change", "least_change_taken_as_resolved": "0.8 eV"}}, "failed": {"a barrier's change between two metals on one substrate": "an error of 0.44 eV, against a bar of 0.40 and 0.38 for predicting no change", "work of separation": "an error in a change of 1.04 J/m², against a bar of 0.45 and 0.54 for predicting no change"}}, "known_limit": "Against measurements of liquid metals on crystals with a gap, this method's works of separation did worse than predicting no change. They are those of ideal, clean faces, and can be many times the measured ones, above all on diamond, SiC and nitrides. Our DFT code often warns that a k-mesh, which is shifted off Γ, lacks the crystal's symmetry. For 107 bulk crystals with that warning, the HSE06 gaps were within 0.1 eV of VASP's. Its effect on the slabs is untested.", "warnings": ["Nothing tests how far the two crystals would react in time, or whether this interface could be grown. Other faces, endings or oxygen contents can give very different values."], "caution": "Some of these results are doubtful; see the notes after them.", "substrate": {"formula": "CuBS2", "space_group": "I-42d", "lattice_lengths_A": [4.974, 4.974, 9.012], "face": "(101)", "cells_in_the_ending": 1, "outer_planes_before_relaxing": "Cu, S at 0.5 Å, Cu at 1.1 Å, S at 1.9 Å", "on_the_relaxed_bare_face": "each element's outermost atom lies at a depth of 0.0 Å for S, 0.1 Å for Cu and 1.8 Å for B", "hse06_gap_eV": 2.74, "r2scan_rvv10_gap_without_spin_orbit_coupling_eV": 1.91, "spin_orbit_coupling_included": true, "bare_ionisation_energy_eV": 5.6, "bare_electron_affinity_eV": 2.87}, "film": {"formula": "HfN", "space_group": "Fm-3m", "lattice_lengths_A": [4.514, 4.514, 4.514], "face": "(100)", "cells_in_the_ending": 1, "outer_planes_before_relaxing": "HfN, HfN at 2.3 Å", "on_the_relaxed_bare_face": "each element's outermost atom lies at a depth of 0.0 Å for N and 0.2 Å for Hf", "note": "The lattice lengths are the unstrained crystal's, and the bare levels the strained film's.", "bare_work_function_eV": 2.21}, "fit": "10 cells of HfN(100) on 4 of CuBS₂(101), with [021] along [010], in 102.4 Å² and 280 atoms; the film is strained by +2.0% and −1.4% in the plane and +0.1% along its normal", "values": {"electron_barrier_eV": 1.29, "hole_barrier_eV": 1.45, "work_of_separation_J_per_m2": 1.52, "shortest_distance_across_A": 2.0, "interface_dipole_eV": -1.94}, "standard_errors": {}, "definitions": {"electron_barrier_eV": "The substrate's conduction edge less the Fermi level.", "hole_barrier_eV": "The Fermi level less the substrate's valence edge.", "work_of_separation_J_per_m2": "The energy to part the interface into two relaxed slabs, with the film still strained.", "shortest_distance_across_A": "The shortest distance between an atom of the substrate and one of the film.", "interface_dipole_eV": "How far joining raises the film's levels against the substrate's, from where a common vacuum level puts them."}, "search": ["the learned potential PET-MAD, with D3's dispersion, relaxed 32 placings of 2 pairs of endings, and has a work of separation of 1.45 J/m² for this one", "CuBS₂ ends, before relaxing and in one cell of its face, in Cu, S at 0.5 Å, Cu at 1.1 Å, S at 1.9 Å", "HfN ends, before relaxing and in one cell of its face, in HfN, HfN at 2.3 Å"], "other_endings": ["in the same DFT with CuBS₂ ending in S, B at 0.3 Å, S at 0.9 Å, B at 1.4 Å, which ranks 0.12 J/m² behind: electron barrier 1.12 eV, hole barrier 1.62 eV, dipole −2.55 eV and work of separation 1.40 J/m², with a bare ionisation energy of 6.38 eV for CuBS₂ and Hf–B nearest across (its joined cell's furthest atom, of B, moved 0.85 Å)"], "bonding": "shortest distance across 2.00 Å (N–Cu, the film's atom first); contacts within 1.17 times their covalent radii and 0.7 Å of both atoms' shortest: N–Cu 2.9 per nm² at 2.00–2.13 Å, Hf–S 5.9 per nm² at 2.62–2.81 Å, Hf–Cu 7.8 per nm² at 2.68–3.17 Å", "structure": {"cell_A": [[-9.949, 0.0, 0.0], [0.0, -10.294, 0.0], [0.0, 0.0, 48.0]], "symbols": "S B S B S Cu S Cu S B S B S Cu S Cu S B S B S Cu S Cu S B S B S Cu S Cu S B S B S Cu S Cu S B S B S Cu S Cu S B S B S Cu S Cu S B S B S Cu S Cu S B S B S Cu S Cu S B S B S Cu S Cu S B S B S Cu S Cu S B S B S Cu S Cu S B S B S Cu S Cu S B S B S Cu S Cu S B S B S Cu S Cu S B S B S Cu S Cu S B S B S Cu S Cu S B S B S Cu S Cu S B S B S Cu S Cu S B S B S Cu S Cu Hf N Hf N Hf N Hf N Hf N Hf N Hf N Hf N Hf N Hf N Hf N Hf N Hf N Hf N Hf N Hf N Hf N Hf N Hf N Hf N Hf N Hf N Hf N Hf N Hf N Hf N Hf N Hf N Hf N Hf N Hf N Hf N Hf N Hf N Hf N Hf N Hf N Hf N Hf N Hf N Hf N Hf N Hf N Hf N Hf N Hf N Hf N Hf N Hf N Hf N Hf N Hf N Hf N Hf N Hf N Hf N Hf N Hf N Hf N Hf N", "substrate_atoms": 160, "positions_from_the_learned_potential_A": [[-1.28, -2.0, 6.91], [-2.22, -0.64, 7.72], [-4.0, -4.08, 7.54], [-5.0, -2.59, 8.21], [-3.81, -0.99, 8.55], [-2.55, -4.42, 9.28], [-5.95, -2.91, 9.87], [-2.48, -1.29, 10.36], [-3.73, -4.72, 11.18], [-4.98, -3.27, 11.5], [-3.99, -1.68, 12.03], [-4.97, -0.09, 12.58], [-6.22, -3.78, 12.89], [-2.49, -2.06, 13.66], [-0.98, -0.48, 14.21], [-4.97, -4.04, 14.75], [-3.73, -2.32, 15.53], [-4.97, -0.86, 15.84], [-6.48, -4.42, 16.39], [-2.49, -2.84, 16.93], [-1.24, -1.37, 17.24], [-4.97, -4.81, 18.02], [-3.47, -3.22, 18.56], [-4.97, -1.63, 19.11], [-6.22, -5.07, 19.88], [-2.49, -3.61, 20.2], [-1.51, -2.02, 20.74], [-2.49, -0.43, 21.29], [-3.73, -4.12, 21.6], [-4.97, -2.4, 22.37], [-3.49, -0.82, 22.94], [-2.55, -4.38, 23.51], [-6.2, -2.68, 24.21], [-2.52, -1.2, 24.57], [-4.02, -4.78, 25.21], [-5.09, -3.18, 25.69], [-3.82, -1.73, 26.05], [-7.65, -5.23, 26.99], [-5.89, -3.71, 27.36], [-2.65, -2.54, 27.75], [-8.74, -7.15, 6.91], [-9.68, -5.79, 7.72], [-1.51, -9.23, 7.54], [-2.51, -7.73, 8.21], [-1.32, -6.14, 8.55], [-0.06, -9.57, 9.28], [-3.46, -8.05, 9.87], [-9.94, -6.44, 10.36], [-1.25, -9.87, 11.18], [-2.49, -8.42, 11.5], [-1.51, -6.83, 12.03], [-2.49, -5.24, 12.58], [-3.73, -8.93, 12.89], [0.0, -7.21, 13.66], [-8.44, -5.62, 14.21], [-2.49, -9.18, 14.75], [-1.24, -7.47, 15.53], [-2.49, -6.01, 15.84], [-3.99, -9.57, 16.39], [0.0, -7.98, 16.93], [-8.71, -6.52, 17.24], [-2.49, -9.95, 18.02], [-0.98, -8.37, 18.56], [-2.49, -6.78, 19.11], [-3.73, -10.21, 19.88], [0.0, -8.75, 20.2], [-8.97, -7.17, 20.74], [0.0, -5.58, 21.29], [-1.24, -9.26, 21.6], [-2.49, -7.55, 22.37], [-0.99, -5.93, 22.92], [-0.05, -9.57, 23.47], [-3.72, -7.8, 24.26], [-9.93, -6.32, 24.51], [-1.55, -9.93, 25.12], [-2.47, -8.25, 25.66], [-1.2, -6.78, 25.94], [-5.51, -0.5, 27.1], [-3.18, -8.6, 27.35], [-9.65, -6.71, 27.68], [-6.25, -2.0, 6.91], [-7.19, -0.64, 7.72], [-8.97, -4.08, 7.54], [-0.02, -2.59, 8.21], [-8.78, -0.99, 8.55], [-7.52, -4.42, 9.28], [-0.97, -2.91, 9.87], [-7.45, -1.29, 10.36], [-8.71, -4.72, 11.18], [-0.0, -3.27, 11.5], [-8.97, -1.68, 12.03], [0.0, -0.09, 12.58], [-1.24, -3.78, 12.89], [-7.46, -2.06, 13.66], [-5.96, -0.48, 14.21], [0.0, -4.04, 14.75], [-8.71, -2.32, 15.53], [0.0, -0.86, 15.84], [-1.51, -4.42, 16.39], [-7.46, -2.84, 16.93], [-6.22, -1.37, 17.24], [0.0, -4.81, 18.02], [-8.44, -3.22, 18.56], [0.0, -1.63, 19.11], [-1.24, -5.07, 19.88], [-7.46, -3.61, 20.2], [-6.48, -2.02, 20.74], [-7.46, -0.43, 21.29], [-8.71, -4.12, 21.6], [0.0, -2.4, 22.37], [-8.44, -0.82, 22.91], [-7.45, -4.4, 23.44], [-1.26, -2.66, 24.23], [-7.43, -1.21, 24.49], [-8.9, -4.78, 25.1], [-9.89, -3.18, 25.55], [-8.59, -1.79, 25.92], [-2.31, -4.92, 26.69], [-0.69, -3.41, 27.29], [-7.88, -0.64, 27.8], [-3.76, -7.15, 6.91], [-4.71, -5.79, 7.72], [-6.48, -9.23, 7.54], [-7.48, -7.73, 8.21], [-6.3, -6.14, 8.55], [-5.04, -9.57, 9.28], [-8.43, -8.05, 9.87], [-4.97, -6.44, 10.36], [-6.22, -9.87, 11.18], [-7.46, -8.42, 11.5], [-6.48, -6.83, 12.03], [-7.46, -5.24, 12.58], [-8.71, -8.93, 12.89], [-4.97, -7.21, 13.66], [-3.47, -5.62, 14.21], [-7.46, -9.18, 14.75], [-6.22, -7.47, 15.53], [-7.46, -6.01, 15.84], [-8.97, -9.57, 16.39], [-4.97, -7.98, 16.93], [-3.73, -6.52, 17.24], [-7.46, -9.95, 18.02], [-5.96, -8.37, 18.56], [-7.46, -6.78, 19.11], [-8.71, -10.21, 19.88], [-4.97, -8.75, 20.2], [-3.99, -7.17, 20.74], [-4.97, -5.58, 21.29], [-6.22, -9.26, 21.6], [-7.46, -7.55, 22.37], [-5.93, -5.97, 22.95], [-4.97, -9.51, 23.46], [-8.76, -7.82, 24.14], [-4.97, -6.37, 24.6], [-6.49, -9.92, 25.08], [-7.57, -8.34, 25.53], [-6.32, -6.91, 25.98], [-9.92, -0.11, 26.5], [-8.64, -8.71, 27.11], [-5.38, -8.42, 27.31], [-0.2, -6.91, 40.9], [-1.19, -4.85, 41.09], [-1.2, -4.85, 38.74], [-0.2, -6.91, 38.76], [-0.2, -6.91, 36.49], [-1.2, -4.85, 36.49], [-1.2, -4.85, 34.21], [-0.2, -6.91, 34.25], [-0.22, -6.9, 31.99], [-1.2, -4.85, 31.84], [-1.18, -4.85, 29.59], [-0.23, -6.93, 29.7], [-1.19, -10.0, 40.9], [-2.19, -7.94, 41.09], [-2.19, -7.94, 38.74], [-1.2, -10.0, 38.76], [-1.2, -10.0, 36.49], [-2.19, -7.94, 36.49], [-2.19, -7.94, 34.22], [-1.2, -10.0, 34.26], [-1.18, -10.0, 31.98], [-2.19, -7.94, 31.91], [-2.23, -7.95, 29.67], [-1.19, -10.0, 29.74], [-2.19, -2.79, 40.9], [-3.18, -0.73, 41.09], [-3.19, -0.73, 38.74], [-2.19, -2.79, 38.76], [-2.19, -2.79, 36.49], [-3.19, -0.73, 36.49], [-3.18, -0.74, 34.22], [-2.19, -2.8, 34.24], [-2.21, -2.81, 31.98], [-3.18, -0.74, 31.9], [-3.23, -0.67, 29.74], [-2.24, -2.79, 29.72], [-7.16, -7.94, 40.9], [-8.16, -5.88, 41.09], [-8.16, -5.88, 38.74], [-7.17, -7.94, 38.76], [-7.17, -7.94, 36.49], [-8.16, -5.88, 36.49], [-8.17, -5.88, 34.23], [-7.17, -7.94, 34.28], [-7.18, -7.95, 32.03], [-8.17, -5.88, 31.94], [-8.12, -5.86, 29.74], [-7.16, -7.92, 29.83], [-8.16, -0.73, 40.9], [-9.15, -8.97, 41.09], [-9.16, -8.97, 38.74], [-8.16, -0.73, 38.76], [-8.16, -0.73, 36.49], [-9.16, -8.97, 36.49], [-9.17, -8.97, 34.22], [-8.17, -0.74, 34.25], [-8.17, -0.75, 32.0], [-9.16, -8.97, 31.89], [-9.14, -8.96, 29.66], [-8.19, -0.76, 29.77], [-9.15, -3.82, 40.9], [-0.2, -1.76, 41.09], [-0.2, -1.76, 38.74], [-9.16, -3.82, 38.76], [-9.16, -3.82, 36.49], [-0.2, -1.76, 36.49], [-0.21, -1.76, 34.21], [-9.16, -3.82, 34.27], [-9.16, -3.81, 31.99], [-0.22, -1.77, 31.85], [-0.22, -1.8, 29.62], [-9.11, -3.81, 29.83], [-4.18, -8.97, 40.9], [-5.17, -6.91, 41.09], [-5.18, -6.91, 38.74], [-4.18, -8.97, 38.76], [-4.18, -8.97, 36.49], [-5.18, -6.91, 36.49], [-5.18, -6.91, 34.23], [-4.18, -8.97, 34.3], [-4.18, -8.98, 32.07], [-5.17, -6.92, 31.94], [-5.18, -6.94, 29.81], [-4.19, -8.98, 29.91], [-5.17, -1.76, 40.9], [-6.17, -10.0, 41.09], [-6.17, -10.0, 38.74], [-5.18, -1.76, 38.76], [-5.18, -1.76, 36.49], [-6.17, -10.0, 36.49], [-6.18, -10.01, 34.24], [-5.18, -1.77, 34.28], [-5.19, -1.77, 32.02], [-6.18, -10.01, 31.95], [-6.14, -9.98, 29.71], [-5.17, -1.78, 29.86], [-6.17, -4.85, 40.9], [-7.16, -2.79, 41.09], [-7.17, -2.79, 38.74], [-6.17, -4.85, 38.76], [-6.17, -4.85, 36.49], [-7.17, -2.79, 36.49], [-7.17, -2.79, 34.23], [-6.17, -4.85, 34.29], [-6.18, -4.84, 32.05], [-7.16, -2.79, 31.88], [-7.12, -2.8, 29.6], [-6.18, -4.91, 29.87], [-3.18, -5.88, 40.9], [-4.18, -3.82, 41.09], [-4.18, -3.82, 38.74], [-3.19, -5.88, 38.76], [-3.19, -5.88, 36.49], [-4.18, -3.82, 36.49], [-4.18, -3.83, 34.22], [-3.19, -5.88, 34.25], [-3.17, -5.87, 31.98], [-4.19, -3.83, 31.87], [-4.26, -3.87, 29.63], [-3.2, -5.89, 29.7]], "relaxed_positions_A": [[-1.28, -2.0, 6.91], [-2.22, -0.64, 7.72], [-4.0, -4.08, 7.54], [-5.0, -2.59, 8.21], [-3.81, -0.99, 8.55], [-2.55, -4.42, 9.28], [-5.95, -2.91, 9.87], [-2.48, -1.29, 10.36], [-3.73, -4.72, 11.18], [-4.98, -3.27, 11.5], [-3.99, -1.68, 12.03], [-4.97, -0.09, 12.58], [-6.22, -3.78, 12.89], [-2.49, -2.06, 13.66], [-0.98, -0.48, 14.21], [-4.97, -4.04, 14.75], [-3.73, -2.32, 15.53], [-4.97, -0.86, 15.84], [-6.48, -4.42, 16.39], [-2.49, -2.84, 16.93], [-1.24, -1.37, 17.24], [-4.97, -4.81, 18.02], [-3.47, -3.22, 18.56], [-4.97, -1.63, 19.11], [-6.22, -5.07, 19.88], [-2.49, -3.61, 20.2], [-1.51, -2.02, 20.74], [-2.49, -0.43, 21.29], [-3.73, -4.12, 21.6], [-4.97, -2.4, 22.37], [-3.49, -0.83, 22.94], [-2.56, -4.36, 23.53], [-6.18, -2.67, 24.2], [-2.53, -1.2, 24.61], [-4.03, -4.79, 25.2], [-5.1, -3.2, 25.71], [-3.8, -1.76, 26.12], [-7.78, -5.25, 27.07], [-5.95, -3.74, 27.35], [-2.62, -2.82, 27.69], [-8.74, -7.15, 6.91], [-9.68, -5.79, 7.72], [-1.51, -9.23, 7.54], [-2.51, -7.73, 8.21], [-1.32, -6.14, 8.55], [-0.06, -9.57, 9.28], [-3.46, -8.05, 9.87], [-9.94, -6.44, 10.36], [-1.25, -9.87, 11.18], [-2.49, -8.42, 11.5], [-1.51, -6.83, 12.03], [-2.49, -5.24, 12.58], [-3.73, -8.93, 12.89], [0.0, -7.21, 13.66], [-8.44, -5.62, 14.21], [-2.49, -9.18, 14.75], [-1.24, -7.47, 15.53], [-2.49, -6.01, 15.84], [-3.99, -9.57, 16.39], [0.0, -7.98, 16.93], [-8.71, -6.52, 17.24], [-2.49, -9.95, 18.02], [-0.98, -8.37, 18.56], [-2.49, -6.78, 19.11], [-3.73, -10.21, 19.88], [0.0, -8.75, 20.2], [-8.97, -7.17, 20.74], [0.0, -5.58, 21.29], [-1.24, -9.26, 21.6], [-2.49, -7.55, 22.37], [-1.01, -5.92, 22.91], [-0.04, -9.55, 23.48], [-3.73, -7.78, 24.25], [-9.96, -6.26, 24.53], [-1.57, -9.9, 25.11], [-2.48, -8.22, 25.66], [-1.25, -6.73, 25.96], [-5.43, -0.37, 27.08], [-3.17, -8.58, 27.35], [-9.69, -6.7, 27.7], [-6.25, -2.0, 6.91], [-7.19, -0.64, 7.72], [-8.97, -4.08, 7.54], [-0.02, -2.59, 8.21], [-8.78, -0.99, 8.55], [-7.52, -4.42, 9.28], [-0.97, -2.91, 9.87], [-7.45, -1.29, 10.36], [-8.71, -4.72, 11.18], [-0.0, -3.27, 11.5], [-8.97, -1.68, 12.03], [0.0, -0.09, 12.58], [-1.24, -3.78, 12.89], [-7.46, -2.06, 13.66], [-5.96, -0.48, 14.21], [0.0, -4.04, 14.75], [-8.71, -2.32, 15.53], [0.0, -0.86, 15.84], [-1.51, -4.42, 16.39], [-7.46, -2.84, 16.93], [-6.22, -1.37, 17.24], [0.0, -4.81, 18.02], [-8.44, -3.22, 18.56], [0.0, -1.63, 19.11], [-1.24, -5.07, 19.88], [-7.46, -3.61, 20.2], [-6.48, -2.02, 20.74], [-7.46, -0.43, 21.29], [-8.71, -4.12, 21.6], [0.0, -2.4, 22.37], [-8.44, -0.81, 22.9], [-7.45, -4.38, 23.45], [-1.26, -2.64, 24.27], [-7.38, -1.18, 24.46], [-8.93, -4.73, 25.1], [-9.86, -3.1, 25.6], [-8.52, -1.72, 25.87], [-2.66, -5.16, 27.04], [-0.45, -3.14, 27.42], [-7.78, -0.69, 27.78], [-3.76, -7.15, 6.91], [-4.71, -5.79, 7.72], [-6.48, -9.23, 7.54], [-7.48, -7.73, 8.21], [-6.3, -6.14, 8.55], [-5.04, -9.57, 9.28], [-8.43, -8.05, 9.87], [-4.97, -6.44, 10.36], [-6.22, -9.87, 11.18], [-7.46, -8.42, 11.5], [-6.48, -6.83, 12.03], [-7.46, -5.24, 12.58], [-8.71, -8.93, 12.89], [-4.97, -7.21, 13.66], [-3.47, -5.62, 14.21], [-7.46, -9.18, 14.75], [-6.22, -7.47, 15.53], [-7.46, -6.01, 15.84], [-8.97, -9.57, 16.39], [-4.97, -7.98, 16.93], [-3.73, -6.52, 17.24], [-7.46, -9.95, 18.02], [-5.96, -8.37, 18.56], [-7.46, -6.78, 19.11], [-8.71, -10.21, 19.88], [-4.97, -8.75, 20.2], [-3.99, -7.17, 20.74], [-4.97, -5.58, 21.29], [-6.22, -9.26, 21.6], [-7.46, -7.55, 22.37], [-5.96, -5.97, 22.93], [-4.95, -9.5, 23.46], [-8.78, -7.78, 24.15], [-5.0, -6.35, 24.59], [-6.47, -9.88, 25.06], [-7.57, -8.31, 25.54], [-6.34, -6.87, 25.98], [-9.84, -0.02, 26.38], [-8.62, -8.69, 27.14], [-5.34, -8.31, 27.31], [-0.16, -6.98, 40.92], [-1.16, -4.92, 41.12], [-1.16, -4.92, 38.76], [-0.17, -6.98, 38.79], [-0.17, -6.98, 36.52], [-1.16, -4.92, 36.52], [-1.17, -4.92, 34.22], [-0.17, -6.98, 34.3], [-0.18, -6.94, 32.02], [-1.16, -4.92, 31.85], [-1.16, -4.87, 29.39], [-0.2, -6.98, 29.74], [-1.16, -10.07, 40.92], [-2.15, -8.01, 41.12], [-2.16, -8.01, 38.76], [-1.16, -10.07, 38.79], [-1.16, -10.07, 36.52], [-2.16, -8.01, 36.52], [-2.15, -8.0, 34.2], [-1.16, -10.07, 34.31], [-1.15, -10.07, 32.02], [-2.15, -8.01, 31.92], [-2.19, -8.02, 29.72], [-1.16, -10.07, 29.74], [-2.15, -2.86, 40.92], [-3.15, -0.8, 41.12], [-3.15, -0.8, 38.76], [-2.16, -2.86, 38.79], [-2.16, -2.86, 36.52], [-3.15, -0.8, 36.52], [-3.15, -0.81, 34.2], [-2.16, -2.86, 34.3], [-2.17, -2.9, 32.01], [-3.14, -0.81, 31.89], [-3.19, -0.78, 29.76], [-2.19, -2.83, 29.78], [-7.13, -8.01, 40.92], [-8.12, -5.95, 41.12], [-8.13, -5.95, 38.76], [-7.13, -8.01, 38.79], [-7.13, -8.01, 36.52], [-8.13, -5.95, 36.52], [-8.14, -5.95, 34.22], [-7.14, -8.01, 34.33], [-7.14, -8.01, 32.07], [-8.13, -5.94, 31.94], [-8.1, -5.91, 29.73], [-7.13, -7.99, 29.84], [-8.12, -0.8, 40.92], [-9.12, -9.04, 41.12], [-9.12, -9.04, 38.76], [-8.13, -0.8, 38.79], [-8.13, -0.8, 36.52], [-9.12, -9.04, 36.52], [-9.12, -9.04, 34.19], [-8.13, -0.8, 34.3], [-8.11, -0.82, 32.02], [-9.13, -9.04, 31.9], [-9.1, -9.01, 29.72], [-8.13, -0.81, 29.74], [-9.12, -3.89, 40.92], [-0.16, -1.83, 41.12], [-0.17, -1.83, 38.76], [-9.12, -3.89, 38.79], [-9.12, -3.89, 36.52], [-0.17, -1.83, 36.52], [-0.17, -1.84, 34.2], [-9.13, -3.89, 34.32], [-9.14, -3.89, 32.03], [-0.17, -1.83, 31.88], [-0.17, -1.85, 29.68], [-9.08, -3.88, 29.88], [-4.14, -9.04, 40.92], [-5.14, -6.98, 41.12], [-5.14, -6.98, 38.76], [-4.15, -9.04, 38.79], [-4.15, -9.04, 36.52], [-5.14, -6.98, 36.52], [-5.14, -6.97, 34.22], [-4.14, -9.04, 34.34], [-4.15, -9.05, 32.08], [-5.14, -6.98, 31.94], [-5.15, -7.0, 29.82], [-4.15, -9.05, 29.92], [-5.14, -1.83, 40.92], [-6.13, -10.07, 41.12], [-6.14, -10.07, 38.76], [-5.14, -1.83, 38.79], [-5.14, -1.83, 36.52], [-6.14, -10.07, 36.52], [-6.14, -10.07, 34.22], [-5.14, -1.84, 34.32], [-5.13, -1.86, 32.04], [-6.14, -10.08, 31.95], [-6.1, -10.04, 29.73], [-5.12, -1.86, 29.86], [-6.13, -4.92, 40.92], [-7.13, -2.86, 41.12], [-7.13, -2.86, 38.76], [-6.14, -4.92, 38.79], [-6.14, -4.92, 36.52], [-7.13, -2.86, 36.52], [-7.13, -2.86, 34.21], [-6.14, -4.92, 34.33], [-6.14, -4.91, 32.07], [-7.13, -2.86, 31.88], [-7.08, -2.88, 29.65], [-6.13, -4.97, 29.87], [-3.15, -5.95, 40.92], [-4.14, -3.89, 41.12], [-4.15, -3.89, 38.76], [-3.15, -5.95, 38.79], [-3.15, -5.95, 36.52], [-4.15, -3.89, 36.52], [-4.14, -3.9, 34.22], [-3.15, -5.95, 34.31], [-3.13, -5.92, 32.03], [-4.14, -3.91, 31.88], [-4.19, -3.96, 29.54], [-3.18, -5.98, 29.8]], "largest_force_eV_per_A": 0.079}, "notes_on_the_results": {"warnings": ["The joined cell has rearranged, moving an atom of Cu in CuBS₂ by 1.3 Å, and another search could end elsewhere."]}, "run_times": ["structure search with the learned potential PET-MAD and D3 (280 atoms): 1,023 s on 16 vCPUs (AMD EPYC).", "r²SCAN+rVV10 potentials and edges of a bulk crystal in our DFT code (8 atoms): 5 s on 16 vCPUs (AMD EPYC).", "HSE06 band edges of a bulk crystal in our DFT code (8 atoms): 9 s on 16 vCPUs (AMD EPYC).", "r²SCAN+rVV10 relaxation of a slab in our DFT code, 6 runs (120 to 280 atoms): 241 to 3,812 s each on 16 vCPUs (AMD EPYC, Intel Xeon).", "r²SCAN+rVV10 single point of a slab in our DFT code, 2 runs (280 atoms): 897 to 904 s each on 60 vCPUs (Intel Xeon).", "r²SCAN+rVV10 single point of a slab in our DFT code, 3 runs (120 to 160 atoms): 252 to 405 s each on 16 vCPUs (Intel Xeon)."]}